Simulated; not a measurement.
{"formula": "MnSe2", "space_group": "R-3m", "property": "magnetic ground state among collinear orders", "method": {"name": "r²SCAN+rVV10", "program": "dft", "known_error": "On metals of V to Ni other than oxides and halides in our tests, it told rightly whether a magnet has a net moment or is an antiferromagnet in 82 of 96, made strong magnets' net moments 14% too large on average, and gave moments to 13 of 22 that have no magnetic order. Its competing phases and elements may have used any of our builds. Put on one zero, their energies agreed within 0.13 meV per atom in nine of ten, but about one magnetic run in fifty ended in another state."}, "notes": ["The moments are spins alone, and a site's is that within a sphere whose radius is about 0.4 of its atom's shortest bond.", "The polarisation is averaged over about 0.1 eV.", "Moments that are too large can reverse the polarisation's sign, as they do in iron.", "In our tests, without rVV10, r²SCAN made most magnetic metals' net moments too large, a few by over half. A weak moment can be several times too large, and even a large one may not be real.", "Without a U, r²SCAN+rVV10 can turn an insulating sulfide or selenide with moments into a metal, as r²SCAN did GaV₄S₈ in our tests, though most such metals had no gap in HSE06 either.", "r²SCAN's large moments on Mn made several metals' volumes over 5% too large in our tests."], "caution": "Some of these results are doubtful; see the notes after them.", "structure": {"cell": {"a": 3.541, "c": 17.803}, "sites": [["Mn", "3a", 0, 0, 0], ["Se", "6c", "1/3", "-1/3", 0.4121]], "relaxed_in": "r²SCAN+rVV10", "starting_structure": "a guess, made by putting other elements into another crystal's structure, and relaxing or resizing it with learned potentials"}, "values": {"magnetic_order": "ferromagnetic", "kind_of_order_is_decided_in_this_method": true, "net_moment_μB_per_formula_unit": 3.0, "magnetisation_T": 0.54, "site_moments_μB": {"Mn": 3.27, "Se": -0.16}, "spin_polarisation_at_fermi_level_percent": 92, "list_of_orders_from_another_structure_or_filling": [{"order": "parallel spins", "energy_meV_per_magnetic_atom": 0}, {"order": "spins opposed in none of the Mn–Mn pairs at 3.53 Å, none at 6.12 Å and all at 6.79 Å", "energy_meV_per_magnetic_atom": 2.3}, {"order": "spins opposed in 1/3 of the Mn–Mn pairs at 3.53 Å, 2/3 at 6.12 Å and 1/6 at 6.79 Å", "energy_meV_per_magnetic_atom": 13.1}, {"order": "spins opposed in 2/3 of the Mn–Mn pairs at 3.53 Å, 1/3 at 6.12 Å and 2/3 at 6.79 Å", "energy_meV_per_magnetic_atom": 33}]}, "measured": ["Measured on MnSe2 (pyrite, Pa-3): ordered moment 5 μB (for Mn).", "Measured on MnSe2 (cubic, Pa-3): ordered moment 5 μB (for Mn, 4.2 K).", "Measured on MnSe2 (P-3m1): saturation moment per atom 1.3 μB (monolayer, film, approximate, MBE-grown on GaSe-seeded GaAs)."], "ground_state": {"method": "r²SCAN+rVV10", "program": "dft", "energy_above_hull_meV_per_atom": 6}, "notes_on_the_results": {"notes": ["By their coarse meshes of k-points, the list's energies can be several meV off.", "The runs in the list of orders had another structure, spin state or filling of the orbitals than the ground state, so their energies don't measure the coupling of its spins.", "The crystal's relaxation moved far from the starting structure.", "The crystal lies 6 meV per atom above another structure of this formula, one built by analogy with a form of VSe₂, in space group P-3m1.", "This is the lowest state found from 11 collinear starts. The list's distances and energies, per Mn, are from rougher runs with fewer k-points, on the structure to which parallel spins first relaxed. One opposed order ends in a cell of another shape, which differs from this one by a strain of up to 18%, and lies 69 meV per Mn above this state. That isn't a coupling of the spins. The list leaves out further states, from +35 up.", "Parallel spins gain 68 meV per Mn by a distortion that changes the crystal's symmetry, to which an opposed order led.", "The minority spin has a gap of 0.41 eV, with the Fermi level within 0.05 eV of its lower edge."]}}